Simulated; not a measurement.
{"material": "P-31m CaSb₂O₆(11-20) on Pnma TcP₃(100)", "family": "junctions of semiconductors and insulators", "design": {"substrate": "TcP3", "film": "CaSb2O6", "fit": 1}, "method": "One abrupt interface between two stoichiometric slabs in vacuum, at 0 K, with the film strained to the substrate. Each crystal was relaxed beforehand in r²SCAN+rVV10 in VASP. The learned potential PET-MAD ranked its faces and endings, and with D3 chose the arrangement, and but for a ferromagnet set the film's thinning and inner displacements and each slab's far face, which DFT holds as they are. r²SCAN+rVV10 in our DFT code (PAW, 480 eV, dipole correction) relaxed up to 6 Å on each side of the interface, and the same atoms of each slab alone, for up to three pairs of endings. The values are those of the pair with the highest work of separation less what its two cuts cost in the potential. Band edges are those of the unstrained bulk crystals in HSE06, plus any spin–orbit shift from r²SCAN in VASP, lined up by the atoms' potentials in each slab's middle, and followed to the interface along any field there.", "check_against_measurements": {"summary": "The valence offsets were compared with published measurements on 103 pairs, whatever face was measured, and the conduction offsets on 40, many of them derived from measured gaps. They were 0.91 and 0.93 eV off (root mean square). Half of the valence offsets were within 0.38 eV, but 19 missed by over 1 eV, and the worst by 3.9 eV. Sorted afterwards, those with a face that is said to be made neutral by a partly filled plane, or with a warning of a field, did no better than predicting no change, and those with a gap of over 6 eV were about 1.2 eV off. The work and the dipole are unchecked. About a fifth of the library was added after this comparison: most of its magnets, ordered alloys and semimetals, every crystal of over 24 atoms, and those with Pr, Nd or a noble gas.", "properties": {"valence offset": {"bar": "missed, with a mean error in a change of 0.92 eV, against a bar of 0.35 and 1.76 for predicting no change", "least_change_taken_as_resolved": "0.95 eV"}, "conduction offset": {"bar": "missed, with a mean error in a change of 0.70 eV, against a bar of 0.35 and 1.42 for predicting no change", "least_change_taken_as_resolved": "0.95 eV"}}}, "warnings": ["Nothing tests whether the two crystals would react, or whether this interface could be grown. Other faces, endings or oxygen contents can give very different values."], "substrate": {"formula": "TcP3", "space_group": "Pnma", "lattice_lengths_A": [15.343, 3.106, 5.129], "face": "(100)", "cells_in_the_ending": 1, "outer_planes_before_relaxing": "P, Tc at 0.9 Å, P at 1.4 Å, P at 3.0 Å", "hse06_gap_eV": 0.95, "spin_orbit_coupling_included": true, "bare_ionisation_energy_eV": 5.56, "bare_electron_affinity_eV": 4.61}, "film": {"formula": "CaSb2O6", "space_group": "P-31m", "lattice_lengths_A": [5.253, 5.253, 4.989], "face": "(11-20)", "cells_in_the_ending": 1, "outer_planes_before_relaxing": "O₃, CaSb₂ at 1.0 Å, O₃ at 1.8 Å, O₃ at 2.7 Å", "hse06_gap_eV": 4.8, "spin_orbit_coupling_included": true, "bare_ionisation_energy_eV": 9.14, "bare_electron_affinity_eV": 4.33}, "fit": "1 cell of CaSb₂O₆(11-20) on 3 of TcP₃(100), with [0001] along [001], in 47.8 Å² and 135 atoms; the film is strained by +2.8% and +2.4% in the plane and −1.7% along its normal", "values": {"valence_offset_eV": -3.38, "conduction_offset_eV": 0.47, "work_of_separation_J_per_m2": 2.94, "shortest_distance_across_A": 1.57, "interface_dipole_eV": 0.19, "alignment": "straddling (type I), with the lower conduction edge in TcP₃ and the higher valence edge in TcP₃"}, "standard_errors": {}, "definitions": {"valence_offset_eV": "The film's valence edge less the substrate's.", "conduction_offset_eV": "The film's conduction edge less the substrate's.", "work_of_separation_J_per_m2": "The energy to part the interface into two relaxed slabs, with the film still strained.", "shortest_distance_across_A": "The shortest distance between an atom of the substrate and one of the film.", "interface_dipole_eV": "How far joining raises the film's levels against the substrate's, from where a common vacuum level puts them."}, "search": ["the learned potential PET-MAD, with D3's dispersion, relaxed 32 placings, and has a work of separation of 3.03 J/m² for this one", "TcP₃ ends, before relaxing and in one cell of its face, in P, Tc at 0.9 Å, P at 1.4 Å, P at 3.0 Å", "CaSb₂O₆ ends, before relaxing and in one cell of its face, in O₃, CaSb₂ at 1.0 Å, O₃ at 1.8 Å, O₃ at 2.7 Å"], "other_endings": [], "bonding": "shortest distance across 1.57 Å (O–P, the film's atom first); contacts within 1.17 times their covalent radii and 0.7 Å of both atoms' shortest: O–P 6.3 per nm² at 1.57–1.64 Å, Sb–Tc 4.2 per nm² at 2.80 Å", "structure": {"cell_A": [[0.0, 5.129, 0.0], [-9.317, 0.0, 0.0], [0.0, 0.0, 53.76]], "symbols": "P Tc P P P P Tc P P Tc P P P P Tc P P Tc P P P P Tc P P Tc P P P P Tc P P Tc P P P P Tc P P Tc P P P P Tc P P Tc P P P P Tc P P Tc P P P P Tc P P Tc P P P P Tc P O O O Ca Sb Sb O O O O O O Ca Sb Sb O O O O O O Ca Sb Sb O O O O O O Ca Sb Sb O O O O O O Ca Sb Sb O O O O O O Ca Sb Sb O O O O O O Ca Sb Sb O O O", "substrate_atoms": 72, "positions_from_the_learned_potential_A": [[-3.89, 2.45, 6.86], [-5.44, 0.88, 7.76], [-3.89, 4.25, 8.07], [-5.44, 1.86, 9.74], [-3.88, 3.37, 10.12], [-5.43, 0.92, 11.74], [-3.88, 4.36, 12.24], [-5.43, 2.68, 13.1], [-3.88, 0.11, 14.43], [-5.43, 1.8, 15.3], [-3.88, 3.48, 15.79], [-5.43, 0.75, 17.41], [-3.88, 4.38, 17.79], [-5.43, 1.64, 19.42], [-3.88, 3.33, 19.91], [-5.43, 5.02, 20.77], [-3.88, 2.45, 22.1], [-5.43, 0.77, 22.97], [-3.88, 4.21, 23.44], [-5.46, 1.77, 25.04], [-3.88, 3.25, 25.44], [-5.42, 0.78, 26.96], [-3.88, 4.19, 27.43], [-5.4, 2.57, 28.23], [-0.79, 2.45, 6.86], [-2.34, 0.88, 7.76], [-0.79, 4.25, 8.07], [-2.33, 1.86, 9.74], [-0.78, 3.37, 10.12], [-2.33, 0.92, 11.74], [-0.78, 4.36, 12.24], [-2.33, 2.68, 13.1], [-0.78, 0.11, 14.43], [-2.33, 1.8, 15.3], [-0.78, 3.48, 15.79], [-2.33, 0.75, 17.41], [-0.78, 4.38, 17.79], [-2.33, 1.64, 19.42], [-0.78, 3.33, 19.91], [-2.33, 5.02, 20.77], [-0.78, 2.45, 22.1], [-2.33, 0.77, 22.97], [-0.77, 4.21, 23.47], [-2.31, 1.77, 25.04], [-0.78, 3.29, 25.51], [-2.34, 0.78, 26.96], [-0.79, 4.24, 27.6], [-2.36, 2.57, 28.23], [-7.0, 2.45, 6.86], [-8.55, 0.88, 7.76], [-7.0, 4.25, 8.07], [-8.54, 1.86, 9.74], [-6.99, 3.37, 10.12], [-8.54, 0.92, 11.74], [-6.99, 4.36, 12.24], [-8.54, 2.68, 13.1], [-6.99, 0.11, 14.43], [-8.54, 1.8, 15.3], [-6.99, 3.48, 15.79], [-8.54, 0.75, 17.41], [-6.99, 4.38, 17.79], [-8.54, 1.64, 19.42], [-6.99, 3.33, 19.91], [-8.54, 5.02, 20.77], [-6.99, 2.45, 22.1], [-8.54, 0.77, 22.97], [-6.99, 4.21, 23.47], [-8.54, 1.79, 25.09], [-6.98, 3.29, 25.51], [-8.54, 0.8, 27.03], [-6.96, 4.24, 27.6], [-8.54, 2.59, 28.34], [-2.14, 4.05, 46.9], [-5.61, 4.05, 46.9], [-8.53, 3.84, 46.62], [-3.88, 2.86, 45.98], [-6.98, 4.86, 45.93], [-0.77, 4.86, 45.93], [-8.53, 0.99, 45.51], [-5.7, 1.1, 45.07], [-2.05, 1.09, 45.07], [-6.83, 4.03, 44.17], [-0.92, 4.03, 44.17], [-3.88, 4.13, 44.03], [-8.53, 2.58, 43.36], [-2.33, 0.11, 43.37], [-5.42, 0.11, 43.37], [-3.88, 1.22, 42.72], [-0.94, 1.21, 42.42], [-6.81, 1.21, 42.42], [-2.15, 4.15, 41.7], [-5.6, 4.15, 41.7], [-8.53, 4.16, 41.45], [-3.88, 2.69, 40.77], [-7.0, 0.12, 40.76], [-0.75, 0.12, 40.76], [-8.54, 1.22, 40.08], [-5.6, 1.22, 39.83], [-2.15, 1.22, 39.83], [-6.81, 4.15, 39.12], [-0.94, 4.15, 39.12], [-3.88, 4.16, 38.87], [-8.54, 2.69, 38.18], [-2.34, 0.12, 38.18], [-5.41, 0.12, 38.18], [-3.88, 1.22, 37.5], [-0.95, 1.22, 37.24], [-6.81, 1.22, 37.24], [-2.15, 4.15, 36.54], [-5.6, 4.15, 36.54], [-8.53, 4.16, 36.28], [-3.88, 2.69, 35.6], [-7.0, 0.12, 35.6], [-0.75, 0.12, 35.6], [-8.54, 1.22, 34.92], [-5.61, 1.23, 34.65], [-2.14, 1.23, 34.65], [-6.83, 4.17, 33.92], [-0.92, 4.17, 33.92], [-3.88, 4.1, 33.57], [-8.54, 2.7, 32.91], [-2.3, 0.15, 33.01], [-5.45, 0.15, 33.01], [-3.88, 1.21, 32.45], [-1.02, 1.29, 31.96], [-6.73, 1.29, 31.96], [-2.16, 4.25, 31.33], [-5.59, 4.24, 31.34], [-8.53, 4.48, 31.13], [-3.87, 2.86, 31.07], [-6.91, 0.17, 30.27], [-0.84, 0.18, 30.27], [-8.53, 1.89, 29.76], [-5.38, 1.9, 29.63], [-2.36, 1.9, 29.63]], "relaxed_positions_A": [[-3.89, 2.45, 6.86], [-5.44, 0.88, 7.76], [-3.89, 4.25, 8.07], [-5.44, 1.86, 9.74], [-3.88, 3.37, 10.12], [-5.43, 0.92, 11.74], [-3.88, 4.36, 12.24], [-5.43, 2.68, 13.1], [-3.88, 0.11, 14.43], [-5.43, 1.8, 15.3], [-3.88, 3.48, 15.79], [-5.43, 0.75, 17.41], [-3.88, 4.38, 17.79], [-5.43, 1.64, 19.42], [-3.88, 3.33, 19.91], [-5.43, 5.02, 20.77], [-3.88, 2.45, 22.1], [-5.43, 0.77, 22.97], [-3.88, 4.22, 23.46], [-5.44, 1.8, 25.03], [-3.88, 3.29, 25.46], [-5.38, 0.82, 26.96], [-3.88, 4.24, 27.47], [-5.39, 2.58, 28.25], [-0.79, 2.45, 6.86], [-2.34, 0.88, 7.76], [-0.79, 4.25, 8.07], [-2.33, 1.86, 9.74], [-0.78, 3.37, 10.12], [-2.33, 0.92, 11.74], [-0.78, 4.36, 12.24], [-2.33, 2.68, 13.1], [-0.78, 0.11, 14.43], [-2.33, 1.8, 15.3], [-0.78, 3.48, 15.79], [-2.33, 0.75, 17.41], [-0.78, 4.38, 17.79], [-2.33, 1.64, 19.42], [-0.78, 3.33, 19.91], [-2.33, 5.02, 20.77], [-0.78, 2.45, 22.1], [-2.33, 0.77, 22.97], [-0.77, 4.21, 23.49], [-2.32, 1.8, 25.03], [-0.78, 3.28, 25.52], [-2.38, 0.82, 26.96], [-1.0, 4.27, 27.63], [-2.37, 2.58, 28.25], [-7.0, 2.45, 6.86], [-8.55, 0.88, 7.76], [-7.0, 4.25, 8.07], [-8.54, 1.86, 9.74], [-6.99, 3.37, 10.12], [-8.54, 0.92, 11.74], [-6.99, 4.36, 12.24], [-8.54, 2.68, 13.1], [-6.99, 0.11, 14.43], [-8.54, 1.8, 15.3], [-6.99, 3.48, 15.79], [-8.54, 0.75, 17.41], [-6.99, 4.38, 17.79], [-8.54, 1.64, 19.42], [-6.99, 3.33, 19.91], [-8.54, 5.02, 20.77], [-6.99, 2.45, 22.1], [-8.54, 0.77, 22.97], [-7.0, 4.21, 23.49], [-8.54, 1.75, 25.15], [-6.98, 3.28, 25.52], [-8.54, 0.78, 27.11], [-6.76, 4.27, 27.63], [-8.54, 2.7, 28.33], [-2.14, 4.07, 46.83], [-5.62, 4.07, 46.83], [-8.54, 3.86, 46.55], [-3.88, 2.88, 45.91], [-6.98, 4.88, 45.86], [-0.77, 4.88, 45.86], [-8.54, 1.01, 45.43], [-5.7, 1.12, 45.0], [-2.05, 1.11, 45.0], [-6.83, 4.05, 44.09], [-0.93, 4.05, 44.09], [-3.88, 4.15, 43.95], [-8.54, 2.6, 43.28], [-2.33, 0.13, 43.29], [-5.42, 0.13, 43.29], [-3.88, 1.24, 42.64], [-0.94, 1.23, 42.35], [-6.81, 1.23, 42.35], [-2.15, 4.17, 41.63], [-5.6, 4.17, 41.63], [-8.54, 4.18, 41.38], [-3.88, 2.71, 40.69], [-7.0, 0.14, 40.69], [-0.76, 0.14, 40.69], [-8.54, 1.24, 40.01], [-5.61, 1.24, 39.75], [-2.16, 1.24, 39.75], [-6.81, 4.17, 39.05], [-0.94, 4.17, 39.04], [-3.88, 4.18, 38.79], [-8.54, 2.71, 38.11], [-2.34, 0.14, 38.11], [-5.41, 0.14, 38.11], [-3.88, 1.24, 37.42], [-0.95, 1.24, 37.17], [-6.82, 1.24, 37.17], [-2.15, 4.17, 36.46], [-5.6, 4.17, 36.46], [-8.54, 4.18, 36.21], [-3.88, 2.71, 35.53], [-7.0, 0.14, 35.53], [-0.76, 0.14, 35.52], [-8.54, 1.24, 34.84], [-5.62, 1.25, 34.61], [-2.15, 1.25, 34.61], [-6.82, 4.2, 33.86], [-0.94, 4.2, 33.86], [-3.88, 4.14, 33.52], [-8.54, 2.76, 32.75], [-2.31, 0.19, 32.95], [-5.46, 0.2, 32.95], [-3.88, 1.28, 32.46], [-1.02, 1.34, 31.92], [-6.74, 1.34, 31.92], [-2.18, 4.32, 31.27], [-5.58, 4.32, 31.27], [-8.54, 4.56, 31.06], [-3.88, 2.91, 31.06], [-6.91, 0.25, 30.19], [-0.85, 0.25, 30.19], [-8.54, 1.93, 29.77], [-5.36, 1.89, 29.65], [-2.4, 1.89, 29.65]], "largest_force_eV_per_A": 0.021}, "notes_on_the_results": {"warnings": ["In the slab of CaSb₂O₆, the elements' potentials have shifted from the bulk's by amounts that differ by 0.35 eV, and their mean places its edges."]}, "run_times": ["structure search with the learned potential PET-MAD and D3 (135 atoms): 319 s on 16 vCPUs (AMD EPYC).", "r²SCAN+rVV10 potentials and edges of a bulk crystal in our DFT code, 2 runs (9 to 16 atoms): 4 s each on 16 vCPUs (AMD EPYC).", "HSE06 band edges of a bulk crystal in our DFT code, 2 runs (9 to 16 atoms): 10 to 11 s each on 16 vCPUs (AMD EPYC).", "r²SCAN+rVV10 relaxation of a slab in our DFT code, 3 runs (63 to 135 atoms): 129 to 703 s each on 16 vCPUs (AMD EPYC, Intel Xeon).", "r²SCAN+rVV10 single point of a slab in our DFT code, 3 runs (63 to 135 atoms): 20 to 104 s each on 16 vCPUs (AMD EPYC, Intel Xeon)."]}